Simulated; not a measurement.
{"series": "Grain boundaries in IrO2 (rutile): twins by 180° about the boundary's normal", "what_changes": "the plane", "about": "These values are gathered from the members' own records, and the series may have further members that aren't given here. A pair of members is compared in the methods that have both. The methods disagree on it if two put it in opposite orders, each by more than any stated margin, and it's otherwise too close to tell if one is within that margin. Signs are counted likewise. A percentage is null where the mean size is within the margin. Agreement between methods doesn't show that they're right.", "quantities": [{"quantity": "the boundary's energy, in J/m²", "methods_and_checks": ["DFT at 0 K in the DFT code, on the lowest form that a search with potentials found, but for any that was set aside. The boundary has the crystal's own composition. The parted faces keep the boundary's repeat, with no larger reconstruction, and may keep part of the boundary. A larger repeat or a further search may find a weaker cut. Our energies of conducting compounds' boundaries have no lab check, as we found no usable measurement."], "members": [{"member": "(101)[010] symmetric tilt boundary"}, {"member": "(111)[1-10] symmetric tilt boundary"}, {"member": "Σ5 (210)[001] symmetric tilt boundary"}, {"member": "(201)[010] symmetric tilt boundary"}, {"member": "(211) twin boundary"}, {"member": "(102)[010] symmetric tilt boundary"}]}, {"quantity": "the work of separation, in J/m²", "methods_and_checks": ["DFT at 0 K in the DFT code, on the lowest form that a search with potentials found, but for any that was set aside. The boundary has the crystal's own composition. The parted faces keep the boundary's repeat, with no larger reconstruction, and may keep part of the boundary. A larger repeat or a further search may find a weaker cut. Our energies of conducting compounds' boundaries have no lab check, as we found no usable measurement."], "members": [{"member": "(101)[010] symmetric tilt boundary"}, {"member": "(111)[1-10] symmetric tilt boundary"}, {"member": "Σ5 (210)[001] symmetric tilt boundary"}, {"member": "(201)[010] symmetric tilt boundary"}, {"member": "(211) twin boundary"}, {"member": "(102)[010] symmetric tilt boundary"}]}, {"quantity": "the excess volume, in Å³/Å²", "methods_and_checks": ["DFT at 0 K in the DFT code, on the lowest form that a search with potentials found, but for any that was set aside. The boundary has the crystal's own composition. The parted faces keep the boundary's repeat, with no larger reconstruction, and may keep part of the boundary. A larger repeat or a further search may find a weaker cut. Our energies of conducting compounds' boundaries have no lab check, as we found no usable measurement."], "members": [{"member": "(101)[010] symmetric tilt boundary"}, {"member": "(111)[1-10] symmetric tilt boundary"}, {"member": "Σ5 (210)[001] symmetric tilt boundary"}, {"member": "(201)[010] symmetric tilt boundary"}, {"member": "(211) twin boundary"}, {"member": "(102)[010] symmetric tilt boundary"}]}]}